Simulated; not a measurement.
{"title": "Ordered monolayers of R–SH (R = butyl) on bare rutile TiO₂(110)", "method": "Plane-wave PAW DFT in VASP 6.6.1, at 0 K with no vibrations. rev-vdW-DF2 relaxed the structures, and r²SCAN+rVV10, optB88-vdW and BEEF-vdW are single points on those. The three vdW-DFs use VASP's recommended PAW datasets at 500 eV, and r²SCAN+rVV10 harder ones at 600 eV. The single points have real-space projectors, a dipole correction and on a metal a finer mesh of k-points than the relaxations. Smearing is Gaussian, of 0.15 eV on a metal and otherwise 0.03, and energies are extrapolated to none. At each density, rigid molecules with extended chains were packed from random starts, the learned potential PET-MAD-S with D3 relaxed and varied the best of those, and DFT relaxed the lowest few. The free molecule is the lowest of up to four conformers, with its chain extended. A second search on the potential began from the lowest arrangements of the heads and their protons that it had found with ethyl tails.", "known_errors": "This kind of calculation missed our marks against measured monolayers, each of which was compared at its measured density, or else at the one with the lowest energy per molecule. For 33 layers the change of work function was off by 0.5 to 0.6 eV (69 to 87%, by the functional), mostly too negative, which is about as poor as guessing one value. Only 8 of those were measured from a clean face, and there rev-vdW-DF2 was off by 0.4 eV (56%). The tilts of 22 were off by 23° (109%), mostly too large. The thicknesses of 13 were off by 18%, and the densities of 18 by 19%, both mostly too small. The energies are unchecked. A second, harder search of 55 random layers found a packing over 0.1 eV lower for 3 of them, by up to 0.3 eV (16%). It moved their changes of work function, which depend strongly on the packing, by about 0.14 eV (12%) on average, and by up to 1.6 eV. Finer k-points moved 16 layers' energies by at most 0.02 eV (0.3% on average). The layer is a perfect crystal with at most three molecules in its cell, on a flat face. So small a cell can space the heads unevenly, which overstates a layer's crowding. A real layer has disordered chains, domains and pinholes, and may rebuild the face, as thiolates do on Cu, Ag and Au by binding adatoms. The search started from the stated form of the head, with acidic protons free to move, so another form may be lower. No barrier to forming the layer, or to its falling apart, was calculated. The energies leave out the entropy that a gas loses on binding, and any solvent, so they don't by themselves say which density forms. ", "face": {"name": "bare rutile TiO₂(110)", "made": "The slab was cut from the bulk crystal, with 3 trilayers, of which the lowest is held. Its back has split water, which stands in for the crystal below. It keeps the lattice constants of r²SCAN+rVV10, and was relaxed again in each layer's own cell.", "caveat": "Binding on this face swings with the number of layers. On the bare slab, split water is bound about 0.1 eV (8%) more strongly than the mean for six and seven layers, and NH₃ within 2% of it. The slab's highest filled level lies in its lower half, about 0.3 eV inside the upper half's gap."}, "molecule": {"formula": "C₄H₁₀S", "smiles": "SCCCC", "R": "butyl"}, "equation": "R–SH → RS* + H*", "notation": "* marks what is on the face, and a negative energy is downhill from the clean face and the gas. The H* is on one of the face's anions. A tilt is from the face's normal, and the thickness runs from the clean face's highest atom to each molecule's highest, both other than H, and is averaged over the cell's molecules. The change of work function is that of the vacuum level over the face, against that under the slab. It leaves out band bending.", "layers": [{"molecules_per_nm²": 5.23, "area_per_molecule_Å²": 19.1, "molecules_in_the_cell": 2, "k_points": "3×3", "energy_of_the_equation_per_molecule_eV": {"rev-vdW-DF2": -0.85, "r²SCAN+rVV10": -0.92, "optB88-vdW": -1.05, "BEEF-vdW": -0.55}, "energy_per_area_in_rev-vdW-DF2_eV_per_nm²": -4.5, "change_of_work_function_eV": {"rev-vdW-DF2": -0.97, "r²SCAN+rVV10": -0.91, "optB88-vdW": -0.97, "BEEF-vdW": -0.89}, "tilt_of_each_tail_degrees": [26, 22], "thickness_Å": 6.6, "gauche_bonds_within_the_cell's_tails": 0, "each_molecule's_bonds_to_the_face_Å": ["S–Ti 2.39", "none"], "packings_relaxed_with_the_potential": 435, "DFT's_other_packings_above_it_eV_per_molecule": [0.03, 0.29], "notes_on_the_results": {"doubts": ["Not every molecule has a bond to the face, going by distances.", "Protons moved as it relaxed. In each cell the molecules have given 1 to the face, where by the equation they give 2. The values are of the relaxed structure."]}}, {"molecules_per_nm²": 3.49, "area_per_molecule_Å²": 28.7, "molecules_in_the_cell": 2, "k_points": "2×3", "energy_of_the_equation_per_molecule_eV": {"rev-vdW-DF2": -1.17, "r²SCAN+rVV10": -1.28, "optB88-vdW": -1.36, "BEEF-vdW": -0.73}, "energy_per_area_in_rev-vdW-DF2_eV_per_nm²": -4.1, "change_of_work_function_eV": {"rev-vdW-DF2": -1.27, "r²SCAN+rVV10": -1.26, "optB88-vdW": -1.27, "BEEF-vdW": -1.21}, "tilt_of_each_tail_degrees": [57, 51], "thickness_Å": 4.4, "gauche_bonds_within_the_cell's_tails": 0, "each_molecule's_bonds_to_the_face_Å": ["S–Ti 2.79", "S–Ti 2.40"], "packings_relaxed_with_the_potential": 411, "DFT's_other_packings_above_it_eV_per_molecule": [0.01, 0.1, 0.2], "notes_on_the_results": {"doubts": ["Protons moved as it relaxed. In each cell the molecules have given 1 to the face, where by the equation they give 2. The values are of the relaxed structure."]}}, {"molecules_per_nm²": 2.61, "area_per_molecule_Å²": 38.3, "molecules_in_the_cell": 1, "k_points": "3×3", "energy_of_the_equation_per_molecule_eV": {"rev-vdW-DF2": -1.12, "r²SCAN+rVV10": -1.25, "optB88-vdW": -1.3, "BEEF-vdW": -0.65}, "energy_per_area_in_rev-vdW-DF2_eV_per_nm²": -2.9, "change_of_work_function_eV": {"rev-vdW-DF2": -0.72, "r²SCAN+rVV10": -0.67, "optB88-vdW": -0.73, "BEEF-vdW": -0.64}, "tilt_of_each_tail_degrees": [61], "thickness_Å": 3.8, "gauche_bonds_within_the_cell's_tails": 0, "each_molecule's_bonds_to_the_face_Å": ["S–Ti 2.41"], "packings_relaxed_with_the_potential": 178, "DFT's_other_packings_above_it_eV_per_molecule": [0.01, 0.05]}], "between_the_densities": {"molecules_per_nm²_with_the_lowest_energy_per_molecule": {"rev-vdW-DF2": 3.49, "r²SCAN+rVV10": 3.49, "optB88-vdW": 3.49, "BEEF-vdW": 3.49}, "one_density_is_within_0.05_eV_of_the_lowest_in_every_method": true, "energy_of_each_added_molecule_eV": {"from 2.61 to 3.49 per nm²": {"rev-vdW-DF2": -1.3, "r²SCAN+rVV10": -1.4, "optB88-vdW": -1.6, "BEEF-vdW": -1.0}, "from 3.49 to 5.23 per nm²": {"rev-vdW-DF2": -0.2, "r²SCAN+rVV10": -0.2, "optB88-vdW": -0.4, "BEEF-vdW": -0.2}}, "note": "An added molecule's energy is a small difference between two layers, which magnifies their errors several times."}, "structure_of_one_layer": {"molecules_per_nm²": 3.49, "cell_Å": [[-8.591, 1.743, 0.0], [1.449, -6.973, 0.0], [0.0, 0.0, 36.0]], "atoms_Å": ["O -8.49 1.58 1.39 held", "H -6.45 -4.73 1.00 held", "O -4.30 0.87 2.00 held", "H -3.32 -5.46 1.43 held", "Ti -4.76 -3.49 3.27 held", "Ti -1.66 -5.23 3.27 held", "O -1.94 0.15 3.27 held", "O -2.82 -3.64 3.27 held", "O -4.30 0.87 4.54 held", "O -8.55 1.73 5.30", "Ti -4.27 0.84 6.68", "Ti -3.57 -2.66 6.64", "O -2.38 -4.21 6.59", "O -0.88 -6.27 6.53", "O -8.60 1.75 7.83", "O -4.24 0.82 8.55", "Ti -8.56 1.72 9.61", "Ti -1.55 -5.21 9.91", "O -1.89 0.13 9.98", "O -2.79 -3.64 9.94", "O -4.31 0.90 11.16", "O -4.66 -3.65 1.39 held", "H -4.07 -2.98 1.00 held", "O -0.47 -4.36 2.00 held", "H -0.94 -3.72 1.43 held", "Ti -2.38 -1.74 3.27 held", "Ti 0.72 -3.49 3.27 held", "O -6.70 -3.33 3.27 held", "O -0.44 -1.90 3.27 held", "O -0.47 -4.36 4.54 held", "O -4.72 -3.50 5.32", "Ti -0.44 -4.37 6.62", "Ti -1.19 -0.89 6.42", "O -0.01 -2.47 6.58", "O -7.10 -2.79 6.54", "O -4.76 -3.50 7.89", "O -0.43 -4.39 8.56", "Ti -4.73 -3.54 9.97", "Ti -7.84 -1.76 10.04", "O -6.67 -3.41 10.01", "O -0.40 -1.88 9.94", "O -0.47 -4.37 11.13", "O -2.28 -1.90 1.39 held", "H -1.69 -1.24 1.00 held", "O -6.68 -0.87 2.00 held", "H -7.15 -0.23 1.43 held", "Ti 0.00 0.00 3.27 held", "Ti -5.49 0.00 3.27 held", "O -4.32 -1.59 3.27 held", "O -5.20 -5.38 3.27 held", "O -6.68 -0.87 4.54 held", "O -2.37 -1.78 5.31", "Ti -6.66 -0.89 6.62", "Ti -5.88 -4.35 6.52", "O -6.23 1.01 6.58", "O -4.71 -1.05 6.55", "O -2.35 -1.73 7.89", "O -6.63 -0.94 8.56", "Ti -2.36 -1.75 9.76", "Ti -5.52 -0.09 9.89", "O -4.26 -1.62 10.00", "O -5.21 -5.43 9.85", "O -6.63 -0.87 11.12", "S -1.95 -1.63 12.52", "C -3.39 -1.05 13.50", "C -3.11 0.30 14.15", "C -4.35 0.82 14.89", "C -4.09 2.15 15.59", "H -3.59 -1.83 14.25", "H -4.26 -1.00 12.82", "H -2.27 0.20 14.86", "H -2.80 1.03 13.38", "H -5.18 0.93 14.17", "H -4.67 0.06 15.63", "H -3.29 2.05 16.34", "H -4.99 2.52 16.10", "H -3.76 2.92 14.87", "S -4.60 -3.84 12.35", "C -6.12 -4.67 12.94", "C -6.52 -4.11 14.31", "C -7.06 -2.68 14.23", "C -7.31 -2.06 15.61", "H -5.95 -5.75 12.96", "H -6.94 -4.46 12.22", "H -7.29 -4.78 14.75", "H -5.65 -4.15 14.99", "H -6.35 -2.05 13.66", "H -7.99 -2.68 13.64", "H -8.02 -2.66 16.20", "H -7.72 -1.04 15.52", "H -6.37 -1.99 16.19", "H -2.05 -2.96 12.77", "H -4.83 1.56 11.74"]}, "run_times": ["rev-vdW-DF2 relaxation of a molecule in VASP, with the learned potential PET-MAD-S choosing the steps, 2 runs (15 atoms): 190 to 277 s each on 32 vCPUs (AMD EPYC).", "single points of a molecule in VASP, in rev-vdW-DF2, optB88-vdW, BEEF-vdW (15 atoms): 207 s on 32 vCPUs (Intel Xeon).", "single points of a molecule in VASP, in r²SCAN+rVV10 (15 atoms): 176 s on 32 vCPUs (Intel Xeon).", "search over packings with the learned potential PET-MAD-S and D3, 12 runs (60 to 93 atoms): 437 to 939 s each on 32 vCPUs (AMD EPYC, Intel Xeon).", "rev-vdW-DF2 relaxation in VASP, with the learned potential PET-MAD-S choosing the steps, 13 runs (57 to 93 atoms): 325 to 777 s each on 32 vCPUs (AMD EPYC, Intel Xeon).", "rev-vdW-DF2 relaxation in VASP, with the learned potential PET-MAD-S choosing the steps, 4 runs (42 atoms): 672 to 1,144 s each on 16 vCPUs (AMD EPYC, Intel Xeon).", "single points in VASP, in rev-vdW-DF2, optB88-vdW, BEEF-vdW, 4 runs (57 to 93 atoms): 375 to 602 s each on 32 vCPUs (AMD EPYC, Intel Xeon).", "single points in VASP, in r²SCAN+rVV10, 6 runs (42 to 93 atoms): 685 to 1,328 s each on 32 vCPUs (AMD EPYC, Intel Xeon).", "single points in VASP, in rev-vdW-DF2, with spin, 3 runs (57 to 93 atoms): 255 to 629 s each on 32 vCPUs (AMD EPYC, Intel Xeon).", "single points in VASP, in rev-vdW-DF2, optB88-vdW, BEEF-vdW, 2 runs (42 atoms): 516 to 570 s each on 16 vCPUs (AMD EPYC).", "search over packings with the learned potential PET-MAD-S and D3, 6 runs (51 to 57 atoms): 196 to 324 s each on 16 vCPUs (AMD EPYC, Intel Xeon)."]}